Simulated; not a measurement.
{"formula": "Ba3AlO4F", "space_group": "Pnma", "property": "orbital make-up of the electronic states", "method": {"name": "r²SCAN, with Löwdin's projections of the states", "program": "our DFT code", "known_error": "In our tests on 61 crystals, our DFT code and VASP agreed within 0.05 eV on a centre and 1 point on a share nine times in ten, but another choice of orbitals often changes a share by 10 to 60% of itself, and typically moves a centre by 0.1 eV, or by 0.3 for an early metal's d and 0.7 for a metal's p."}, "notes": ["Our DFT code projects the states on free atoms' orbitals, made orthogonal by Löwdin's method, and our own script averages over energy, so counts and shares are approximate.", "A shell's centre is the mean energy of the middle 80% of its filled states, over all its element's atoms, and its marks are the means around their 10% and 90% points. Its count includes its share of the bonds, so a formally empty shell has one too.", "What a shell has below the lowest energy that is counted, as in the 2s bands of N, O and F, is left out, so its count can be short.", "Energies are from the valence-band top, and states are counted down to −12 eV, or −17 for Ba 5p. A shell may have gaps between its marks, so its centre is a mean and needn't be a level. Weight in a distant band can pull a mark far out, and the centre too.", "The shares of the highest filled and the lowest empty state are means over any states that are degenerate with them. Those within 0.3 eV can differ, since a flatter band nearby can outweigh that state.", "The rest of the states lies in shells that aren't named, such as most elements' outer s, or in no orbital, as between the atoms. Most metals' empty p shells aren't projected on, so their neighbours' counts and shares take in part of that weight.", "The empty d shell of Ba is projected on for the shares, and not for the counts.", "The d shell of Ba is wide enough to take in part of the neighbours' states, so its weight in the filled states can be too high.", "These states are calculated without spin–orbit coupling, which would split Ba 5p.", "The remaining notes are on the crystal's structure and ground state.", "The gap in r²SCAN is typically 20 to 30% too narrow, by our tests."], "values": {"filled_shells": {"Ba 5p": {"electrons_per_atom": 5.9, "centre_eV": -10.66, "lower_mark_eV": -11.3, "upper_mark_eV": -9.6}, "Al 3p": {"electrons_per_atom": 0.7, "centre_eV": -2.31, "lower_mark_eV": -7.8, "upper_mark_eV": -1.4}, "O 2p": {"electrons_per_atom": 5.4, "centre_eV": -1.16, "lower_mark_eV": -2.8, "upper_mark_eV": -0.3}, "F 2p": {"electrons_per_atom": 5.8, "centre_eV": -3.53, "lower_mark_eV": -3.8, "upper_mark_eV": -3.2}}, "shares_within_0.3_eV_of_the_valence_band_top_percent": {"O 2p": 92, "Ba 5d": 4, "the rest": 4}, "shares_within_0.3_eV_of_the_conduction_band_bottom_percent": {"Ba 5d": 81, "O 2p": 4, "the rest": 15}, "shares_of_the_highest_filled_state_percent": {"O 2p": 95, "Ba 5d": 2, "the rest": 2}, "shares_of_the_lowest_empty_state_percent": {"Ba 5d": 76, "O 2p": 2, "the rest": 21}}, "structure": {"cell": {"a": 10.441, "b": 8.136, "c": 7.259}, "sites": [["Ba", "4c", 0.035, 0.25, 0.0993], ["Ba", "8d", 0.1673, 0.0249, 0.6001], ["Al", "4c", 0.3976, 0.25, 0.8104], ["O", "4c", 0.2324, 0.25, 0.8704], ["O", "4c", 0.4898, 0.25, 0.0153], ["O", "8d", 0.0717, 0.5655, 0.1936], ["F", "4c", 0.2716, 0.25, 0.3372]], "relaxed_in": "r²SCAN", "starting_structure": "a guess, made by putting other elements into another crystal's structure, and relaxing or resizing it with learned potentials"}, "ground_state": {"method": "r²SCAN", "program": "our DFT code", "energy_above_hull_meV_per_atom": 0, "magnetic_order": "none"}, "notes_on_the_results": {"notes": ["The highest energy at which Ba 5p holds most of the states is −9.99 eV, and the next band begins 6.10 eV above that."]}, "run_times": {"this_property": ["Our DFT code, r²SCAN single point with density of states, 2 runs (36 atoms, 36 k-points, 336-point k-mesh for the density of states): 75 to 84 s each on 16 vCPUs (AMD EPYC).", "Of these, the runs added for the analysis of the shells (methods run: r²SCAN) used 20 vCPU-minutes.", "Of these, the runs added for the analysis of the band edges (methods run: r²SCAN) used 22 vCPU-minutes.", "A calculation may also rest on runs that weren't added for it."]}}